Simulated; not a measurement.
{"formula": "PdGe2", "space_group": "Fm-3m", "property": "orbital make-up of the electronic states", "method": {"name": "r²SCAN, with Löwdin's projections of the states", "program": "our DFT code", "known_error": "In our tests on 61 crystals, our DFT code and VASP agreed within 0.05 eV on a centre and 1 point on a share nine times in ten, but another choice of orbitals often changes a share by 10 to 60% of itself, and typically moves a centre by 0.1 eV, or by 0.3 for an early metal's d and 0.7 for a metal's p."}, "notes": ["Our DFT code projects the states on free atoms' orbitals, made orthogonal by Löwdin's method, and our own script averages over energy, so counts and shares are approximate.", "A shell's centre is the mean energy of the middle 80% of its filled states, over all its element's atoms, and its marks are the means around their 10% and 90% points. Its count includes its share of the bonds, so a formally empty shell has one too.", "Energies are from the Fermi level, and states are counted down to −12 eV, or −17 for Ge 4s and Ge 4p. A shell may have gaps between its marks, so its centre is a mean and needn't be a level. Weight in a distant band can pull a mark far out, and the centre too.", "Densities of states are of both spins, and are converged to about 5%, except beside narrow peaks and in dips. Those at the Fermi level are averaged over about 0.1 eV, so beside a steep edge they take in its tail.", "The rest of the states lies in shells that aren't named, such as most elements' outer s, or in no orbital, as between the atoms. Most metals' empty p shells aren't projected on, so their neighbours' counts and shares take in part of that weight."], "caution": "The crystal's structure or ground state is in some doubt; see the notes after the results.", "values": {"filled_shells": {"Pd 4d": {"electrons_per_atom": 9.2, "centre_eV": -4.17, "lower_mark_eV": -6.2, "upper_mark_eV": -2.4}, "Ge 4s": {"electrons_per_atom": 1.5, "centre_eV": -8.46, "lower_mark_eV": -11.2, "upper_mark_eV": -2.0}, "Ge 4p": {"electrons_per_atom": 2.5, "centre_eV": -3.84, "lower_mark_eV": -8.4, "upper_mark_eV": -0.8}}, "states_at_the_fermi_level_per_eV_per_atom": 0.34, "mean_states_per_eV_per_atom_in_ranges_from_the_fermi_level": {"−1.5 to 0 eV": 0.37, "−0.3 to 0 eV": 0.33, "0 to 0.3 eV": 0.37, "0 to 1.5 eV": 0.41}, "shares_at_the_fermi_level_percent": {"Ge 4p": 57, "Pd 4d": 21, "Ge 4s": 18, "the rest": 4}, "states_at_the_fermi_level_per_eV_per_atom_of_its_element": {"Pd 4d": 0.22, "Ge 4s": 0.092, "Ge 4p": 0.29}}, "structure": {"cell": {"a": 6.012}, "sites": [["Pd", "4a", 0, 0, 0], ["Ge", "8c", 0.25, 0.25, 0.25]], "relaxed_in": "r²SCAN", "starting_structure": "a guess, made by putting other elements into a known structure and scaling its cell"}, "ground_state": {"method": "r²SCAN", "program": "our DFT code", "energy_above_hull_meV_per_atom": 150, "magnetic_order": "none"}, "notes_on_the_results": {"notes": ["Within 1.5 eV of the Fermi level the density of states, per eV and atom and averaged over about 0.1 eV, is highest (0.56) at +0.70 eV. Within 1.5 eV of the Fermi level it is lowest (0.16) at the upper end of that range.", "The remaining notes are on the crystal's structure and ground state.", "Another structure of this formula, one built by analogy with a form of PtGe₂, in space group Pnnm, lies 45 meV per atom below the crystal."]}, "run_times": {"this_property": ["Our DFT code, r²SCAN single point with density of states (3 atoms, 10×10×10 k-mesh, 19×19×19 k-mesh for the density of states): 7 s on 4 vCPUs (AMD EPYC)."]}}